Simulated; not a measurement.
{"property": "ideal shear strength", "host": "CoSi2", "host_structure": "fluorite-type", "load": "shear on (1 1 1) along [1 -1 0]", "series": ["Ideal strengths of fluorite-type CoSi2", "The ideal strength of fluorite-type crystals in shear on (1 1 1) along [1 -1 0]"], "definition": "The crystal's (1 1 1) planes, whose normal is z, are sheared evenly towards [1 -1 0], which is x, with its atoms and the other five stresses relaxed. The ideal strength is the first peak of the true stress against the engineering strain, along a path that keeps the cell's periodicity and the symmetry that the load leaves. It is an upper bound for a crystal with no defects, and real ones usually fail far below it.", "method": "r²SCAN, PBEsol and RPBE each relaxed the crystal and followed its own path, in VASP 6.6.1 (a patched build), in a cell of 3 atoms with 4,096 k-points and Methfessel–Paxton smearing of 0.2 eV. All values are from plane waves to 600 eV and the PAW datasets Co_sv_GW and Si. Stresses were corrected for the basis's Pulay stress. An optimiser of ours relaxed whatever the load's symmetry leaves free, until what was left should change the stress by about 1% or 0.02 GPa, though a point, even the peak, can be some 6% high where the crystal is about to give way. The highest point was then nudged, within that symmetry, and relaxed again more tightly. A fall of under 2% or 0.12 GPa isn't counted as a peak. The peak is the highest calculated point, so its strain can be off by half a step, and its stress can be about 2% low. The runs had no spin, and at the highest stress a start from parallel moments found no lower state. r²SCAN's path was tested near its highest stress, and further back if it was unstable there. The test took the phonons by finite displacements (Phonopy), at the 8 wavevectors of a supercell of 24 atoms with 216 k-points, and long waves in every direction from the elastic constants under that stress. It misses instabilities at other wavevectors, and any that has healed by that strain. Wavevectors are in the conventional cell's reciprocal vectors. There is no spin–orbit coupling, zero-point motion or temperature.", "known_errors": "On the cases calculated so far, the main method missed its check against published measurements, most of them taken from abstracts or at second hand: a crystal's lowest limit in shear differed from the stress at an indenter's first pop-in by 38% (1.9 GPa) at the median of 22 crystals, and was the higher in 12, and the order was right in 83% of the pairs whose measurements differ by over 30%. In a sample of cases, a finer k-mesh with less smearing moved most peaks by under 1%, but several metals' by up to 7%. Where a curve pauses, the mesh can also decide whether that pause counts as the first peak, and so change the value severalfold. Single points in a second code, our DFT code, on the same structures gave most peak stresses within 2%, and all over 1 GPa within 6%. A metal's first slope is less certain than its peak. ", "peak_stress_GPa": {"r2SCAN": 21.5, "PBEsol": 17.7, "RPBE": 16.7}, "agreement": "The methods span 4.8 GPa, or 26% of their mean size.", "strain_at_the_peak_percent": {"r2SCAN": 36.8, "PBEsol": 33.7, "RPBE": 35.0}, "how_the_path_ends": {"r2SCAN, PBEsol and RPBE": "The stress passes through a smooth peak."}, "earlier_instability": "In r²SCAN the path becomes unstable at about 10.9% strain and 6.1 GPa, which is 28% of its highest stress, by a soft phonon at q = (0.5, -0.5, -0.5). Beyond that the crystal would leave this path. It may fail there, or turn into a less symmetric form that carries more, which wasn't followed.", "peak_stress_over_modulus_under_this_load_r2SCAN": 0.346, "unstrained_crystal": {"space_group": "Fm-3m (225)", "conventional_cell_to_which_the_indices_refer": {"r2SCAN": {"a_ang": 5.313}, "PBEsol": {"a_ang": 5.315}, "RPBE": {"a_ang": 5.386}}, "modulus_under_this_load_from_the_elastic_constants_r2SCAN_GPa": 62, "the_same_from_a_parabola_through_the_path's_first_three_points_r2SCAN_GPa": 62, "structure_r2SCAN": {"cell_ang": [[-1.878, -1.084, 3.067], [1.878, -1.084, 3.067], [0.0, 2.169, 3.067]], "atoms_ang": ["Co 0.000 0.000 0.000", "Si 0.000 0.000 2.300", "Si 0.000 0.000 6.901"]}}, "path_r2SCAN": {"columns": ["strain_percent", "stress_GPa", "energy_meV_per_atom", "volume_change_percent", "strain_along_z_percent", "the_Si–Si_bond_that_stretches_most_ang"], "rows": ["0.0 | 0.0 | 0.0 | 0.0 | 0.0 | 2.656", "1.4 | 0.86 | 0.5 | 0.0 | 0.0 | 2.681", "3.5 | 2.16 | 2.9 | 0.0 | -0.1 | 2.723", "7.0 | 4.23 | 11.6 | 0.1 | -0.3 | 2.803", "10.5 | 5.93 | 25.5 | 0.2 | -0.9 | 2.905", "14.0 | 7.46 | 43.7 | 0.3 | -1.7 | 3.015", "17.5 | 9.03 | 66.1 | 0.2 | -2.6 | 3.122", "21.0 | 11.3 | 94.0 | 0.2 | -3.3 | 3.218", "24.5 | 13.7 | 129.1 | 0.1 | -4.0 | 3.312", "28.0 | 16.2 | 172.4 | -0.2 | -4.9 | 3.409", "31.5 | 19.0 | 224.6 | -0.2 | -5.1 | 3.491", "35.0 | 21.1 | 286.0 | -0.2 | -5.2 | 3.581", "36.8 | 21.5 | 321.0 | -0.3 | -5.4 | 3.628", "38.5 | 21.3 | 357.0 | -0.4 | -5.7 | 3.676", "42.0 | -3.38 | 462.6 | -4.8 | -3.6 | 3.711"]}, "tests_of_stability_r2SCAN": {"columns": ["strain_percent", "lowest_phonon", "stiffness_of_the_softest_long_wave_GPa"], "rows": ["7.0 | 2.64 THz at q = (0.5, -0.5, -0.5) | 37.2", "10.5 | 0.89 THz at q = (0.5, -0.5, -0.5) | 24.6", "14.0 | 2.59i THz at q = (0.5, -0.5, -0.5) | 21.4", "21.0 | 4.64i THz at q = (0.5, -0.5, -0.5) | 43.0", "35.0 | 5.34i THz at q = (0.5, -0.5, -0.5) | 19.3"]}, "path_PBEsol_strain_percent_and_stress_GPa": "0.0 0.0; 1.4 0.84; 3.5 2.08; 7.0 4.01; 10.5 5.61; 14.0 7.04; 17.5 8.46; 21.0 10.5; 24.5 12.2; 28.0 14.9; 31.5 17.1; 33.7 17.7; 35.0 17.6; 35.9 17.1; 36.8 16.3; 38.5 15.3", "path_RPBE_strain_percent_and_stress_GPa": "0.0 0.0; 1.4 0.71; 3.5 1.75; 7.0 3.41; 10.5 4.82; 14.0 6.09; 17.5 7.46; 21.0 9.3; 24.5 11.4; 28.0 13.6; 31.5 15.7; 35.0 16.7; 35.9 16.5; 36.8 15.9; 38.5 14.5", "at_the_highest_stress_r2SCAN": {"space_group": "P-1 (2)", "stresses_xx_yy_zz_yz_xz_xy_GPa_tension_positive": [-0.01, 0.0, -0.03, 0.01, 21.5, 0.01], "bonds_in_the_cell_with_their_lengths_unstrained_and_here_ang": ["1 Si–Si: 2.66 to 3.63", "2 Co–Si: 2.30 to 2.50", "2 Co–Si: 2.30 to 2.38", "1 Si–Si: 2.66 to 2.74", "1 Si–Si: 2.66 to 2.68", "2 Co–Si: 2.30 to 2.30", "2 Co–Si: 2.30 to 2.29", "1 Si–Si: 2.66 to 2.61", "1 Si–Si: 2.66 to 2.40", "1 Si–Si: 2.66 to 2.35"], "structure": {"cell_ang": [[-0.773, -0.925, 2.901], [3.003, -0.925, 2.901], [1.151, 2.488, 2.901]], "atoms_ang": ["Co 0.000 0.000 0.000", "Si 1.062 0.281 2.249", "Si 2.320 0.357 6.454"]}}, "run_times": ["r²SCAN relaxation of the crystal, in VASP (3 atoms): 308 s on 16 vCPUs (AMD EPYC).", "r²SCAN relaxations along the path, in VASP, 8 runs (3 atoms): 1,075 to 6,758 s each on 16 vCPUs (AMD EPYC, Intel Xeon).", "r²SCAN single point at the peak, and a trial of moments, in VASP (3 atoms): 1,294 s on 16 vCPUs (AMD EPYC).", "r²SCAN phonons and stiffness of the unstrained crystal, in VASP (24 atoms): 2,444 s on 32 vCPUs (AMD EPYC).", "r²SCAN phonons and stiffness of the strained crystal, in VASP, 5 runs (24 atoms): 10,047 to 12,725 s each on 32 vCPUs (AMD EPYC, Intel Xeon).", "PBEsol relaxation of the crystal, in VASP (3 atoms): 21 s on 16 vCPUs (AMD EPYC).", "PBEsol relaxations along the path, in VASP, 3 runs (3 atoms): 1,210 to 1,348 s each on 16 vCPUs (AMD EPYC, Intel Xeon).", "RPBE relaxation of the crystal, in VASP (3 atoms): 29 s on 16 vCPUs (AMD EPYC).", "RPBE relaxations along the path, in VASP, 4 runs (3 atoms): 494 to 1,541 s each on 16 vCPUs (AMD EPYC, Intel Xeon)."]}